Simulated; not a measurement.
{"series": "The (100) films of CuAl2 (θ phase) with both faces ending in Al that, as cut, lies 1.09 Å above the next layer, of Al, with O on the upper face", "what_changes": "the thickness", "about": "These values are gathered from the members' own records, and the series may have further members that aren't given here. A pair of members is compared in the methods that have both. The methods disagree on it if two put it in opposite orders, each by more than any stated margin, and it's otherwise too close to tell if one is within that margin. Signs are counted likewise. A percentage is null where the mean size is within the margin. Agreement between methods doesn't show that they're right.", "quantities": [{"quantity": "the ballistic conductance per area along [001], in 1/(fΩ m²)", "methods_and_checks": ["Plane-wave DFT in VASP, for perfect, free-standing cuts through the crystal, relaxed in r²SCAN, and scaled to each other method's lattice. The cover has one atom in each repeat of the bare film, or 3.5 per nm². It's perfectly ordered, so it changes the bands but scatters nothing. Its atoms lie 4.8 Å apart, in rows that are 6.0 Å apart and run at 0° to [001] and 90° to [010]. Sizes are nominal. The ballistic conductance counts the open channels at 300 K, and isn't a resistivity. It hasn't been checked against measurements."], "members": [{"member": "0.80 nm, of Al12Cu4O", "note": "An atom moved by 1.1 Å from the bare film, so this has partly rebuilt itself, and may no longer have the named faces or the crystal's packing.", "r²SCAN": 0.475, "PBEsol": 0.488, "RPBE": 0.479}, {"member": "1.10 nm, of Al16Cu6O", "note": "An atom moved by 0.6 Å from the bare film, so this has partly rebuilt itself, and may no longer have the named faces or the crystal's packing.", "r²SCAN": 0.484, "PBEsol": 0.515, "RPBE": 0.514}], "agreement": {"margin": 0.03, "all methods": {"on_each_member's_sign": {"agree": 2, "disagree": 0}, "on_each_pair's_order": {"agree": 0, "disagree": 0, "too_close_to_tell": 1}}, "PBEsol against r²SCAN": {"on_each_member's_sign": {"agree": 2, "disagree": 0}, "on_each_pair's_order": {"agree": 0, "disagree": 0, "too_close_to_tell": 1}, "mean_difference": 0.022, "mean_absolute_difference_as_percent_of_the_mean_size": 4.6, "mean_absolute_difference_in_changes_between_members_as_percent_of_their_mean_size": null}, "RPBE against r²SCAN": {"on_each_member's_sign": {"agree": 2, "disagree": 0}, "on_each_pair's_order": {"agree": 0, "disagree": 0, "too_close_to_tell": 1}, "mean_difference": 0.017, "mean_absolute_difference_as_percent_of_the_mean_size": 3.5, "mean_absolute_difference_in_changes_between_members_as_percent_of_their_mean_size": null}}}, {"quantity": "the ballistic conductance per area along [010], in 1/(fΩ m²)", "methods_and_checks": ["Plane-wave DFT in VASP, for perfect, free-standing cuts through the crystal, relaxed in r²SCAN, and scaled to each other method's lattice. The cover has one atom in each repeat of the bare film, or 3.5 per nm². It's perfectly ordered, so it changes the bands but scatters nothing. Its atoms lie 4.8 Å apart, in rows that are 6.0 Å apart and run at 0° to [001] and 90° to [010]. Sizes are nominal. The ballistic conductance counts the open channels at 300 K, and isn't a resistivity. It hasn't been checked against measurements."], "members": [{"member": "0.80 nm, of Al12Cu4O", "note": "An atom moved by 1.1 Å from the bare film, so this has partly rebuilt itself, and may no longer have the named faces or the crystal's packing.", "r²SCAN": 0.551, "PBEsol": 0.543, "RPBE": 0.527}, {"member": "1.10 nm, of Al16Cu6O", "note": "An atom moved by 0.6 Å from the bare film, so this has partly rebuilt itself, and may no longer have the named faces or the crystal's packing.", "r²SCAN": 0.465, "PBEsol": 0.494, "RPBE": 0.491}], "agreement": {"margin": 0.03, "all methods": {"on_each_member's_sign": {"agree": 2, "disagree": 0}, "on_each_pair's_order": {"agree": 1, "disagree": 0}}, "PBEsol against r²SCAN": {"on_each_member's_sign": {"agree": 2, "disagree": 0}, "on_each_pair's_order": {"agree": 1, "disagree": 0}, "mean_difference": 0.0105, "mean_absolute_difference_as_percent_of_the_mean_size": 3.6, "mean_absolute_difference_in_changes_between_members_as_percent_of_their_mean_size": 43.0}, "RPBE against r²SCAN": {"on_each_member's_sign": {"agree": 2, "disagree": 0}, "on_each_pair's_order": {"agree": 1, "disagree": 0}, "mean_difference": 0.001, "mean_absolute_difference_as_percent_of_the_mean_size": 4.9, "mean_absolute_difference_in_changes_between_members_as_percent_of_their_mean_size": 58.1}}}, {"quantity": "the adsorption energy over half a molecule, in eV", "methods_and_checks": ["Plane-wave DFT in VASP, for perfect, free-standing cuts through the crystal, relaxed in r²SCAN, and scaled to each other method's lattice. The cover has one atom in each repeat of the bare film, or 3.5 per nm². It's perfectly ordered, so it changes the bands but scatters nothing. Its atoms lie 4.8 Å apart, in rows that are 6.0 Å apart and run at 0° to [001] and 90° to [010]. Sizes are nominal. The ballistic conductance counts the open channels at 300 K, and isn't a resistivity. It hasn't been checked against measurements."], "members": [{"member": "0.80 nm, of Al12Cu4O", "note": "An atom moved by 1.1 Å from the bare film, so this has partly rebuilt itself, and may no longer have the named faces or the crystal's packing.", "r²SCAN": -4.39, "PBEsol": -4.16, "RPBE": -3.75}, {"member": "1.10 nm, of Al16Cu6O", "note": "An atom moved by 0.6 Å from the bare film, so this has partly rebuilt itself, and may no longer have the named faces or the crystal's packing.", "r²SCAN": -4.38, "PBEsol": -4.11, "RPBE": -3.78}], "agreement": {"margin": 0.03, "all methods": {"on_each_member's_sign": {"agree": 2, "disagree": 0}, "on_each_pair's_order": {"agree": 0, "disagree": 0, "too_close_to_tell": 1}}, "PBEsol against r²SCAN": {"on_each_member's_sign": {"agree": 2, "disagree": 0}, "on_each_pair's_order": {"agree": 0, "disagree": 0, "too_close_to_tell": 1}, "mean_difference": 0.25, "mean_absolute_difference_as_percent_of_the_mean_size": 5.7, "mean_absolute_difference_in_changes_between_members_as_percent_of_their_mean_size": null}, "RPBE against r²SCAN": {"on_each_member's_sign": {"agree": 2, "disagree": 0}, "on_each_pair's_order": {"agree": 0, "disagree": 0, "too_close_to_tell": 1}, "mean_difference": 0.62, "mean_absolute_difference_as_percent_of_the_mean_size": 14.1, "mean_absolute_difference_in_changes_between_members_as_percent_of_their_mean_size": null}}}]}